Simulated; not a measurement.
{"material": "P-4m2 AlInAs₂(100) [zincblende (110)] on I-42d CuGaSe₂(101)", "family": "junctions of semiconductors and insulators", "design": {"substrate": "CuGaSe2", "film": "AlInAs2", "fit": 1}, "method": "One abrupt interface between two stoichiometric slabs in vacuum, at 0 K, with the film strained to the substrate. Indices are on the axes of each space group's standard setting. Each crystal was relaxed beforehand in r²SCAN+rVV10 in VASP. The learned potential PET-MAD ranked its faces and endings, and with D3 chose the arrangement, and but for magnetic metals and some other magnets set the film's thinning and inner displacements and each slab's far face, which DFT holds as they are. r²SCAN+rVV10 in our DFT code (PAW, 480 eV, dipole correction) relaxed up to 6 Å on each side of the interface, and the same atoms of each slab alone, for up to three pairs of endings. The values are those of the pair with the highest work of separation less the cost of its two cuts, which is the potential's less what the bare slabs gain in DFT. Band edges are those of the unstrained bulk crystals in HSE06, plus any spin–orbit shift from r²SCAN in VASP, lined up by the atoms' potentials in each slab's middle, and followed to the interface along any field there.", "check_against_measurements": {"summary": "The valence offsets were compared with published measurements on 103 pairs, whatever face was measured, and the conduction offsets on 40, many of them derived from measured gaps. They were 0.91 and 0.93 eV off (root mean square). Half of the valence offsets were within 0.38 eV, but 19 missed by over 1 eV, and the worst by 3.9 eV. Sorted afterwards, those with a face that is said to be made neutral by a partly filled plane, or with a warning of a field, did no better than predicting no change, and those with a gap of over 6 eV were about 1.2 eV off. The work and the dipole are unchecked. About a fifth of the library was added after this comparison: most of its magnets, ordered alloys and semimetals, every crystal of over 24 atoms, and those with Pr, Nd or a noble gas.", "properties": {"valence offset": {"bar": "missed, with a mean error in a change of 0.92 eV, against a bar of 0.35 and 1.76 for predicting no change", "least_change_taken_as_resolved": "0.95 eV"}, "conduction offset": {"bar": "missed, with a mean error in a change of 0.70 eV, against a bar of 0.35 and 1.42 for predicting no change", "least_change_taken_as_resolved": "0.95 eV"}}}, "warnings": ["AlInAs₂ is a small ordered cell, which stands for a crystal whose mixed atoms are usually disordered. Its gap and band edges may differ from a random one's by a few tenths of an eV.", "Nothing tests whether the two crystals would react, or whether this interface could be grown. Other faces, endings or oxygen contents can give very different values."], "caution": "Some of these results are doubtful; see the notes after them.", "substrate": {"formula": "CuGaSe2", "space_group": "I-42d", "lattice_lengths_A": [5.594, 5.594, 11.04], "face": "(101)", "cells_in_the_ending": 1, "outer_planes_before_relaxing": "Cu, Se at 0.6 Å, Cu at 1.2 Å, Se at 1.9 Å", "hse06_gap_eV": 1.36, "r2scan_rvv10_gap_without_spin_orbit_coupling_eV": 0.59, "spin_orbit_coupling_included": true, "bare_ionisation_energy_eV": 5.54, "bare_electron_affinity_eV": 4.18}, "film": {"formula": "AlInAs2", "space_group": "P-4m2", "lattice_lengths_A": [4.14, 4.14, 5.898], "face": "(100)", "cells_in_the_ending": 1, "outer_planes_before_relaxing": "AlAs, InAs at 2.1 Å", "note": "The lattice lengths are the unstrained crystal's, and the bare levels the strained film's.", "hse06_gap_eV": 1.4, "r2scan_rvv10_gap_without_spin_orbit_coupling_eV": 1.22, "spin_orbit_coupling_included": true, "bare_ionisation_energy_eV": 5.55, "bare_electron_affinity_eV": 4.15}, "fit": "4 cells of AlInAs₂(100) on 3 of CuGaSe₂(101), with [02-1] along [1-3-1], in 103.9 Å² and 216 atoms; the film is strained by +4.9% and +1.4% in the plane and −2.2% along its normal", "values": {"valence_offset_eV": -0.02, "conduction_offset_eV": 0.01, "work_of_separation_J_per_m2": 0.89, "shortest_distance_across_A": 2.29, "interface_dipole_eV": -0.02, "alignment": "between types I and II, as the two conduction edges are nearly level"}, "standard_errors": {}, "definitions": {"valence_offset_eV": "The film's valence edge less the substrate's.", "conduction_offset_eV": "The film's conduction edge less the substrate's.", "work_of_separation_J_per_m2": "The energy to part the interface into two relaxed slabs, with the film still strained.", "shortest_distance_across_A": "The shortest distance between an atom of the substrate and one of the film.", "interface_dipole_eV": "How far joining raises the film's levels against the substrate's, from where a common vacuum level puts them."}, "search": ["the learned potential PET-MAD, with D3's dispersion, relaxed 64 placings of 4 pairs of endings, and has a work of separation of 0.92 J/m² for this one", "CuGaSe₂ ends, before relaxing and in one cell of its face, in Cu, Se at 0.6 Å, Cu at 1.2 Å, Se at 1.9 Å", "AlInAs₂ ends, before relaxing and in one cell of its face, in AlAs, InAs at 2.1 Å", "AlInAs₂'s indices are on its ordered cell's axes, and its (100) is the (110) face of its parent zincblende"], "other_endings": ["in the same DFT with CuGaSe₂ ending in Se, Ga at 0.6 Å, Se at 1.3 Å, Ga at 1.9 Å, which ranks 0.12 J/m² behind: valence offset −0.41 eV, conduction offset −0.38 eV, dipole −0.52 eV and work of separation 0.77 J/m² (its joined cell's furthest atom, of Al, moved 0.83 Å)", "in the same DFT with AlInAs₂ ending in InAs, AlAs at 2.1 Å, which ranks 0.16 J/m² behind: valence offset −0.02 eV, conduction offset +0.02 eV, dipole −0.11 eV and work of separation 0.72 J/m² (its joined cell's furthest atom, of Cu, moved 1.00 Å)"], "bonding": "shortest distance across 2.29 Å (As–Cu, the film's atom first); contacts within 1.17 times their covalent radii and 0.7 Å of both atoms' shortest: As–Cu 5.8 per nm² at 2.29–2.48 Å, Al–Se 2.9 per nm² at 2.41–2.52 Å, Al–Cu 1.9 per nm² at 2.67–2.90 Å", "structure": {"cell_A": [[8.391, 6.188, 0.0], [-8.391, 6.188, 0.0], [0.0, 0.0, 61.44]], "symbols": "Se Ga Se Ga Se Cu Se Cu Se Ga Se Ga Se Cu Se Cu Se Ga Se Ga Se Cu Se Cu Se Ga Se Ga Se Cu Se Cu Se Ga Se Ga Se Cu Se Cu Se Ga Se Ga Se Cu Se Cu Se Ga Se Ga Se Cu Se Cu Se Ga Se Ga Se Cu Se Cu Se Ga Se Ga Se Cu Se Cu Se Ga Se Ga Se Cu Se Cu Se Ga Se Ga Se Cu Se Cu Se Ga Se Ga Se Cu Se Cu Se Ga Se Ga Se Cu Se Cu Se Ga Se Ga Se Cu Se Cu Se Ga Se Ga Se Cu Se Cu In As Al As In As Al As In As Al As In As Al As In As Al As In As Al As In As Al As In As Al As In As Al As In As Al As In As Al As In As Al As In As Al As In As Al As In As Al As In As Al As In As Al As In As Al As In As Al As In As Al As In As Al As In As Al As In As Al As In As Al As", "substrate_atoms": 120, "positions_from_the_learned_potential_A": [[-6.98, 5.31, 6.79], [-0.39, 7.03, 7.98], [-1.48, 9.1, 7.8], [-0.01, 10.85, 8.57], [1.48, 6.61, 9.35], [2.91, 8.52, 9.79], [1.4, 10.29, 10.49], [-5.63, 5.98, 11.11], [-1.4, 7.85, 11.73], [-0.0, 9.72, 12.37], [-4.22, 5.39, 12.99], [2.8, 7.25, 13.61], [1.4, 9.13, 14.26], [-5.59, 4.79, 14.86], [-1.38, 6.65, 15.49], [-0.0, 8.52, 16.11], [-4.2, 4.18, 16.71], [-0.0, 12.24, 17.36], [1.38, 7.92, 17.98], [2.8, 9.78, 18.6], [-6.99, 5.47, 19.25], [-0.0, 7.32, 19.85], [-1.38, 9.18, 20.48], [-0.0, 11.05, 21.1], [1.4, 6.71, 21.7], [2.8, 8.58, 22.35], [1.38, 10.45, 22.97], [-5.59, 6.12, 23.59], [-1.4, 7.99, 24.24], [-0.0, 9.85, 24.84], [-4.17, 5.52, 25.47], [2.73, 7.43, 26.06], [1.39, 9.3, 26.7], [-5.57, 4.95, 27.37], [-1.35, 6.77, 27.92], [-0.06, 8.71, 28.56], [-3.97, 4.44, 29.09], [-2.32, 6.12, 30.03], [1.57, 8.17, 30.26], [2.74, 10.13, 30.68], [4.21, 5.31, 6.79], [-5.99, 7.03, 7.98], [1.31, 2.91, 7.8], [2.79, 4.66, 8.57], [-4.11, 6.61, 9.35], [-2.68, 8.52, 9.79], [4.2, 4.11, 10.49], [5.56, 5.98, 11.11], [1.39, 1.67, 11.73], [2.8, 3.53, 12.37], [6.97, 5.39, 12.99], [-2.8, 7.25, 13.61], [-4.2, 9.13, 14.26], [5.59, 4.79, 14.86], [-6.97, 6.65, 15.49], [2.8, 2.33, 16.11], [-1.4, 10.37, 16.71], [2.8, 6.06, 17.36], [-4.22, 7.92, 17.98], [-2.8, 9.78, 18.6], [4.2, 5.47, 19.25], [-5.59, 7.32, 19.85], [1.42, 2.99, 20.48], [2.8, 4.86, 21.1], [-4.2, 6.71, 21.7], [-2.8, 8.58, 22.35], [4.17, 4.26, 22.97], [5.59, 6.12, 23.59], [1.4, 1.81, 24.24], [2.8, 3.66, 24.84], [7.01, 5.52, 25.47], [-2.8, 7.38, 26.1], [-4.26, 9.18, 26.71], [5.54, 4.89, 27.24], [-7.03, 6.71, 28.22], [2.84, 2.38, 28.71], [-1.48, 10.61, 29.14], [8.34, 6.15, 30.17], [-3.8, 8.22, 30.36], [4.84, 4.45, 30.62], [-1.38, 5.31, 6.79], [5.2, 7.03, 7.98], [4.11, 9.1, 7.8], [-2.81, 4.66, 8.57], [7.08, 6.61, 9.35], [0.11, 2.34, 9.79], [-1.4, 4.11, 10.49], [-0.03, 5.98, 11.11], [4.19, 7.85, 11.73], [-2.8, 3.53, 12.37], [1.38, 5.39, 12.99], [-0.0, 1.06, 13.61], [-1.4, 2.94, 14.26], [-0.0, 4.79, 14.86], [4.22, 6.65, 15.49], [-2.8, 2.33, 16.11], [1.4, 4.18, 16.71], [-2.8, 6.06, 17.36], [-1.42, 1.73, 17.98], [-0.0, 3.59, 18.6], [-1.4, 5.47, 19.25], [5.59, 7.32, 19.85], [4.22, 9.18, 20.48], [-2.8, 4.86, 21.1], [6.99, 6.71, 21.7], [-0.0, 2.4, 22.35], [-1.42, 4.26, 22.97], [-0.0, 6.12, 23.59], [4.2, 7.99, 24.24], [-2.8, 3.66, 24.84], [1.42, 5.52, 25.47], [0.12, 1.11, 26.21], [-1.34, 2.99, 26.63], [0.04, 4.87, 27.33], [4.13, 6.76, 27.89], [-2.81, 2.43, 28.46], [1.35, 4.25, 29.28], [2.95, 6.01, 29.83], [-1.6, 1.9, 30.46], [-0.67, 4.06, 30.63], [3.28, 9.63, 54.0], [1.18, 2.06, 54.65], [-7.21, 6.97, 52.54], [-5.11, 5.58, 52.51], [-5.11, 3.87, 50.43], [1.19, 2.21, 50.47], [-7.21, 6.98, 48.43], [-5.11, 5.59, 48.43], [-5.11, 3.88, 46.41], [1.18, 2.24, 46.41], [-7.21, 6.98, 44.38], [-5.11, 5.59, 44.38], [-5.11, 3.88, 42.36], [1.18, 2.24, 42.36], [-7.21, 6.98, 40.33], [-5.11, 5.59, 40.33], [-5.11, 3.88, 38.31], [1.18, 2.24, 38.31], [-7.22, 7.02, 36.28], [-5.14, 5.6, 36.3], [-5.13, 3.81, 34.35], [1.17, 2.42, 34.27], [-7.3, 6.7, 32.79], [-5.3, 5.46, 32.36], [-0.92, 3.44, 54.0], [-3.01, 8.25, 54.65], [-3.01, 6.97, 52.54], [-0.91, 5.58, 52.51], [-0.91, 3.87, 50.43], [-3.01, 8.39, 50.47], [-3.01, 6.98, 48.43], [-0.92, 5.59, 48.43], [-0.92, 3.88, 46.41], [-3.01, 8.43, 46.41], [-3.01, 6.98, 44.38], [-0.92, 5.59, 44.38], [-0.92, 3.88, 42.36], [-3.01, 8.43, 42.36], [-3.01, 6.98, 40.33], [-0.92, 5.59, 40.33], [-0.92, 3.88, 38.31], [-3.01, 8.43, 38.31], [-3.03, 6.97, 36.32], [-0.93, 5.59, 36.28], [-0.98, 4.01, 34.16], [-3.06, 8.41, 34.3], [-3.34, 6.91, 32.37], [-1.05, 5.78, 32.12], [-0.92, 9.63, 54.0], [5.38, 8.25, 54.65], [5.38, 6.97, 52.54], [7.48, 5.58, 52.51], [-0.91, 10.06, 50.43], [5.38, 8.39, 50.47], [5.38, 6.98, 48.43], [7.48, 5.59, 48.43], [-0.92, 10.07, 46.41], [-3.01, 2.24, 46.41], [5.38, 6.98, 44.38], [7.48, 5.59, 44.38], [-0.92, 10.07, 42.36], [-3.01, 2.24, 42.36], [5.38, 6.98, 40.33], [7.48, 5.59, 40.33], [-0.92, 10.07, 38.31], [-3.01, 2.24, 38.31], [5.41, 6.98, 36.3], [7.49, 5.56, 36.25], [-0.87, 9.91, 34.3], [-2.97, 2.3, 34.32], [5.6, 6.99, 32.39], [-0.88, 11.64, 32.33], [3.28, 3.44, 54.0], [1.18, 8.25, 54.65], [1.19, 6.97, 52.54], [3.28, 5.58, 52.51], [3.29, 3.87, 50.43], [1.19, 8.39, 50.47], [1.18, 6.98, 48.43], [3.28, 5.59, 48.43], [3.28, 3.88, 46.41], [1.18, 8.43, 46.41], [1.18, 6.98, 44.38], [3.28, 5.59, 44.38], [3.28, 3.88, 42.36], [1.18, 8.43, 42.36], [1.18, 6.98, 40.33], [3.28, 5.59, 40.33], [3.28, 3.88, 38.31], [1.18, 8.43, 38.31], [1.19, 6.92, 36.34], [3.3, 5.58, 36.26], [3.35, 3.95, 34.18], [1.23, 8.32, 34.33], [1.18, 6.95, 32.29], [3.48, 5.72, 32.15]], "relaxed_positions_A": [[-6.98, 5.31, 6.79], [-0.39, 7.03, 7.98], [-1.48, 9.1, 7.8], [-0.01, 10.85, 8.57], [1.48, 6.61, 9.35], [2.91, 8.52, 9.79], [1.4, 10.29, 10.49], [-5.63, 5.98, 11.11], [-1.4, 7.85, 11.73], [0.0, 9.72, 12.37], [-4.22, 5.39, 12.99], [2.8, 7.25, 13.61], [1.4, 9.13, 14.26], [-5.59, 4.79, 14.86], [-1.38, 6.65, 15.49], [0.0, 8.52, 16.11], [-4.2, 4.18, 16.71], [0.0, 12.24, 17.36], [1.38, 7.92, 17.98], [2.8, 9.78, 18.6], [-6.99, 5.47, 19.25], [0.0, 7.32, 19.85], [-1.38, 9.18, 20.48], [0.0, 11.05, 21.1], [1.4, 6.71, 21.7], [2.8, 8.58, 22.35], [1.38, 10.45, 22.97], [-5.59, 6.12, 23.59], [-1.4, 7.99, 24.24], [0.0, 9.85, 24.84], [-4.17, 5.52, 25.47], [2.75, 7.42, 26.06], [1.39, 9.28, 26.69], [-5.58, 4.94, 27.36], [-1.35, 6.76, 27.93], [-0.06, 8.71, 28.56], [-3.97, 4.44, 29.09], [-2.34, 6.12, 30.04], [1.59, 8.16, 30.25], [2.75, 10.12, 30.68], [4.21, 5.31, 6.79], [-5.99, 7.03, 7.98], [1.31, 2.91, 7.8], [2.79, 4.66, 8.57], [-4.11, 6.61, 9.35], [-2.68, 8.52, 9.79], [4.2, 4.11, 10.49], [5.56, 5.98, 11.11], [1.39, 1.67, 11.73], [2.8, 3.53, 12.37], [6.97, 5.39, 12.99], [-2.8, 7.25, 13.61], [-4.2, 9.13, 14.26], [5.59, 4.79, 14.86], [-6.97, 6.65, 15.49], [2.8, 2.33, 16.11], [-1.4, 10.37, 16.71], [2.8, 6.06, 17.36], [-4.22, 7.92, 17.98], [-2.8, 9.78, 18.6], [4.2, 5.47, 19.25], [-5.59, 7.32, 19.85], [1.42, 2.99, 20.48], [2.8, 4.86, 21.1], [-4.2, 6.71, 21.7], [-2.8, 8.58, 22.35], [4.17, 4.26, 22.97], [5.59, 6.12, 23.59], [1.4, 1.81, 24.24], [2.8, 3.66, 24.84], [7.01, 5.52, 25.47], [-2.79, 7.38, 26.11], [-4.26, 9.18, 26.7], [5.54, 4.88, 27.24], [-7.04, 6.71, 28.2], [2.84, 2.37, 28.71], [-1.48, 10.61, 29.15], [8.34, 6.16, 30.14], [-3.81, 8.23, 30.39], [4.85, 4.45, 30.63], [-1.38, 5.31, 6.79], [5.2, 7.03, 7.98], [4.11, 9.1, 7.8], [-2.81, 4.66, 8.57], [7.08, 6.61, 9.35], [0.11, 2.34, 9.79], [-1.4, 4.11, 10.49], [-0.03, 5.98, 11.11], [4.19, 7.85, 11.73], [-2.8, 3.53, 12.37], [1.38, 5.39, 12.99], [0.0, 1.06, 13.61], [-1.4, 2.94, 14.26], [0.0, 4.79, 14.86], [4.22, 6.65, 15.49], [-2.8, 2.33, 16.11], [1.4, 4.18, 16.71], [-2.8, 6.06, 17.36], [-1.42, 1.73, 17.98], [0.0, 3.59, 18.6], [-1.4, 5.47, 19.25], [5.59, 7.32, 19.85], [4.22, 9.18, 20.48], [-2.8, 4.86, 21.1], [6.99, 6.71, 21.7], [0.0, 2.4, 22.35], [-1.42, 4.26, 22.97], [0.0, 6.12, 23.59], [4.2, 7.99, 24.24], [-2.8, 3.66, 24.84], [1.42, 5.52, 25.47], [0.1, 1.12, 26.19], [-1.34, 3.0, 26.63], [0.04, 4.86, 27.33], [4.14, 6.75, 27.89], [-2.81, 2.42, 28.47], [1.35, 4.25, 29.28], [2.95, 6.01, 29.82], [-1.6, 1.92, 30.48], [-0.68, 4.08, 30.63], [3.28, 9.64, 54.03], [1.18, 2.07, 54.68], [-7.2, 6.98, 52.57], [-5.11, 5.59, 52.54], [-5.1, 3.88, 50.46], [1.19, 2.21, 50.5], [-7.21, 6.99, 48.46], [-5.11, 5.59, 48.46], [-5.11, 3.89, 46.44], [1.18, 2.25, 46.44], [-7.21, 6.99, 44.41], [-5.11, 5.59, 44.41], [-5.11, 3.89, 42.39], [1.18, 2.25, 42.39], [-7.21, 6.99, 40.36], [-5.11, 5.59, 40.36], [-5.11, 3.89, 38.34], [1.18, 2.25, 38.34], [-7.22, 7.02, 36.29], [-5.13, 5.6, 36.33], [-5.14, 3.82, 34.37], [1.16, 2.4, 34.27], [-7.31, 6.68, 32.76], [-5.3, 5.45, 32.36], [-0.92, 3.45, 54.03], [-3.01, 8.26, 54.68], [-3.01, 6.98, 52.57], [-0.91, 5.59, 52.54], [-0.91, 3.88, 50.46], [-3.01, 8.4, 50.5], [-3.01, 6.99, 48.46], [-0.91, 5.59, 48.46], [-0.91, 3.89, 46.44], [-3.01, 8.44, 46.44], [-3.01, 6.99, 44.41], [-0.91, 5.59, 44.41], [-0.91, 3.89, 42.39], [-3.01, 8.44, 42.39], [-3.01, 6.99, 40.36], [-0.91, 5.59, 40.36], [-0.91, 3.89, 38.34], [-3.01, 8.44, 38.34], [-3.03, 6.97, 36.33], [-0.92, 5.59, 36.29], [-0.98, 4.01, 34.16], [-3.05, 8.42, 34.31], [-3.34, 6.9, 32.39], [-1.04, 5.8, 32.13], [-0.92, 9.64, 54.03], [5.38, 8.26, 54.68], [5.38, 6.98, 52.57], [7.48, 5.59, 52.54], [-0.91, 10.07, 50.46], [5.38, 8.4, 50.5], [5.38, 6.99, 48.46], [7.48, 5.59, 48.46], [-0.91, 10.08, 46.44], [-3.01, 2.25, 46.44], [5.38, 6.99, 44.41], [7.48, 5.59, 44.41], [-0.91, 10.08, 42.39], [-3.01, 2.25, 42.39], [5.38, 6.99, 40.36], [7.48, 5.59, 40.36], [-0.91, 10.08, 38.34], [-3.01, 2.25, 38.34], [5.4, 6.98, 36.32], [7.49, 5.56, 36.28], [-0.87, 9.93, 34.31], [-2.98, 2.31, 34.34], [5.59, 7.0, 32.41], [-0.9, 11.62, 32.31], [3.28, 3.45, 54.03], [1.18, 8.26, 54.68], [1.19, 6.98, 52.57], [3.28, 5.59, 52.54], [3.29, 3.88, 50.46], [1.19, 8.4, 50.5], [1.18, 6.99, 48.46], [3.28, 5.59, 48.46], [3.28, 3.89, 46.44], [1.18, 8.44, 46.44], [1.18, 6.99, 44.41], [3.28, 5.59, 44.41], [3.28, 3.89, 42.39], [1.18, 8.44, 42.39], [1.18, 6.99, 40.36], [3.28, 5.59, 40.36], [3.28, 3.89, 38.34], [1.18, 8.44, 38.34], [1.19, 6.94, 36.35], [3.3, 5.58, 36.28], [3.34, 3.95, 34.17], [1.21, 8.34, 34.34], [1.18, 6.96, 32.3], [3.47, 5.73, 32.16]], "largest_force_eV_per_A": 0.022}, "notes_on_the_results": {"known_limit": "Under AlInAs₂(100), the ordered cell's planes have unlike shares of its two mixed elements, where a random alloy's are alike. So the bare levels and the values there belong to that ordering and ending, and needn't be the alloy's. Our DFT code often warns that a k-mesh, which is shifted off Γ, lacks the crystal's symmetry. For 107 bulk crystals with that warning, the HSE06 gaps were within 0.1 eV of VASP's. Its effect on the slabs is untested."}, "run_times": ["structure search with the learned potential PET-MAD and D3 (216 atoms): 493 s on 16 vCPUs (AMD EPYC).", "r²SCAN+rVV10 potentials and edges of a bulk crystal in our DFT code, 2 runs (4 to 8 atoms): 4 to 7 s each on 16 vCPUs (AMD EPYC).", "HSE06 band edges of a bulk crystal in our DFT code, 2 runs (4 to 8 atoms): 7 to 14 s each on 16 vCPUs (AMD EPYC).", "r²SCAN+rVV10 relaxation of a slab in our DFT code, 7 runs (96 to 216 atoms): 94 to 1,618 s each on 16 vCPUs (AMD EPYC, Intel Xeon).", "r²SCAN+rVV10 single point of a slab in our DFT code, 7 runs (96 to 216 atoms): 49 to 740 s each on 16 vCPUs (AMD EPYC, Intel Xeon)."]}